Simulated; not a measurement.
{"series": "Adsorption of compounds of Mo on Si(111), with one Cl on each top Si atom", "what_changes": "the ligands", "about": "These values are gathered from the members' own records, and the series may have further members that aren't given here. A pair of members is compared in the methods that have both. The methods disagree on it if two put it in opposite orders, each by more than any stated margin, and it's otherwise too close to tell if one is within that margin. Signs are counted likewise. A percentage is null where the mean size is within the margin. Agreement between methods doesn't show that they're right.", "quantities": [{"quantity": "adsorption energy, in eV", "methods_and_checks": ["Plane-wave PAW DFT, with one adsorbate in a periodic slab's cell. A learned potential proposed the poses, r²SCAN+rVV10 relaxed the best, and the other functionals took its lowest structure, which they relaxed again on metals and left as it was elsewhere, so another form may be lower in them. Each value is for the lowest structure found in which the adsorbate stays whole, counted from the clean slab and the free adsorbate, and is negative for binding. A member that reacted in every start, or in effect in its lowest structure, is missing. Reactions weren't searched for and no barrier was calculated, so a member with no remark on a lower product may be only metastable too. Members can also differ in their cell, as each one's coverage shows, and unlike surfaces in their slab's thickness and in how fully they're ended."], "members": [{"member": "MoO2Cl2", "note": "0.9 per nm²; no bond to the surface; its class is unchecked against measurements", "r²SCAN+rVV10": -0.31, "rev-vdW-DF2": -0.27, "RPBE-D3": -0.31, "HSE06-D3": -0.41, "ωB97M-V": -0.34}, {"member": "MoCl5", "note": "0.9 per nm²; no bond to the surface; its class is unchecked against measurements; its own record has a doubt", "r²SCAN+rVV10": -0.37, "rev-vdW-DF2": -0.33, "RPBE-D3": -0.34, "HSE06-D3": -0.48}, {"member": "Mo(CO)6", "note": "0.9 per nm²; no bond to the surface; its class is unchecked against measurements", "r²SCAN+rVV10": -0.33, "rev-vdW-DF2": -0.28, "RPBE-D3": -0.31, "HSE06-D3": -0.38, "ωB97M-V": -0.36}], "agreement": {"margin": 0.05, "all methods": {"on_each_member's_sign": {"agree": 3, "disagree": 0}, "on_each_pair's_order": {"agree": 0, "disagree": 0, "too_close_to_tell": 3}}, "rev-vdW-DF2 against r²SCAN+rVV10": {"on_each_member's_sign": {"agree": 3, "disagree": 0}, "on_each_pair's_order": {"agree": 1, "disagree": 0, "too_close_to_tell": 2}, "mean_difference": 0.0433, "mean_absolute_difference_as_percent_of_the_mean_size": 12.9, "mean_absolute_difference_in_changes_between_members_as_percent_of_their_mean_size": null}, "RPBE-D3 against r²SCAN+rVV10": {"on_each_member's_sign": {"agree": 3, "disagree": 0}, "on_each_pair's_order": {"agree": 0, "disagree": 0, "too_close_to_tell": 3}, "mean_difference": 0.0167, "mean_absolute_difference_as_percent_of_the_mean_size": 5.0, "mean_absolute_difference_in_changes_between_members_as_percent_of_their_mean_size": null}, "HSE06-D3 against r²SCAN+rVV10": {"on_each_member's_sign": {"agree": 3, "disagree": 0}, "on_each_pair's_order": {"agree": 1, "disagree": 0, "too_close_to_tell": 2}, "mean_difference": -0.0867, "mean_absolute_difference_as_percent_of_the_mean_size": 25.7, "mean_absolute_difference_in_changes_between_members_as_percent_of_their_mean_size": null}, "ωB97M-V against r²SCAN+rVV10": {"on_each_member's_sign": {"agree": 2, "disagree": 0}, "on_each_pair's_order": {"agree": 0, "disagree": 0, "too_close_to_tell": 1}, "mean_difference": -0.03, "mean_absolute_difference_as_percent_of_the_mean_size": 9.4, "mean_absolute_difference_in_changes_between_members_as_percent_of_their_mean_size": null}}}]}